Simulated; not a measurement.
{"formula": "Bi6MgO4(AsO4)4", "space_group": "P-1", "property": "orbital make-up of the electronic states", "method": {"name": "r²SCAN, with Löwdin's projections of the states", "program": "our DFT code", "known_error": "In our tests on 61 crystals, our DFT code and VASP agreed within 0.05 eV on a centre and 1 point on a share nine times in ten, but another choice of orbitals often changes a share by 10 to 60% of itself, and typically moves a centre by 0.1 eV, or by 0.3 for an early metal's d and 0.7 for a metal's p."}, "notes": ["Our DFT code projects the states on free atoms' orbitals, made orthogonal by Löwdin's method, and our own script averages over energy, so counts and shares are approximate.", "A shell's centre is the mean energy of the middle 80% of its filled states, over all its element's atoms, and its marks are the means around their 10% and 90% points. Its count includes its share of the bonds, so a formally empty shell has one too.", "What a shell has below the lowest energy that is counted, as in the 2s bands of N, O and F, is left out, so its count can be short.", "Energies are from the valence-band top, and states are counted down to −12 eV, or −17 for Bi 6s and As 4s. A shell may have gaps between its marks, so its centre is a mean and needn't be a level. Weight in a distant band can pull a mark far out, and the centre too.", "The shares of the highest filled and the lowest empty state are means over any states that are degenerate with them. Those within 0.3 eV can differ, since a flatter band nearby can outweigh that state.", "The rest of the states lies in shells that aren't named, such as most elements' outer s, or in no orbital, as between the atoms. Most metals' empty p shells aren't projected on, so their neighbours' counts and shares take in part of that weight.", "These states are calculated without spin–orbit coupling, which would split Bi 6p.", "The remaining notes are on the crystal's structure and ground state.", "With spin–orbit coupling a gap in r²SCAN is usually too narrow, so it needn't be nearer the real one than the gap without."], "caution": "The crystal's structure or ground state is in some doubt; see the notes after the results.", "structure": {"cell": {"a": 7.011, "b": 7.746, "c": 9.523, "alpha": 105.96, "beta": 94.47, "gamma": 113.87}, "sites": [["Bi", "2i", 0.1948, 0.7, 0.675], ["Bi", "2i", 0.3505, 0.1369, 0.5223], ["Bi", "2i", 0.4244, 0.7895, 0.0723], ["Mg", "1a", 0, 0, 0], ["As", "2i", 0.0578, 0.2562, 0.7743], ["As", "2i", 0.3214, 0.3708, 0.241], ["O", "2i", 0.0707, 0.8175, 0.4057], ["O", "2i", 0.0744, 0.2039, 0.2445], ["O", "2i", 0.1003, 0.8432, 0.1145], ["O", "2i", 0.1638, 0.51, 0.8407], ["O", "2i", 0.2522, 0.1797, 0.7605], ["O", "2i", 0.3213, 0.2662, 0.0586], ["O", "2i", 0.335, 0.6022, 0.2929], ["O", "2i", 0.3494, 0.8984, 0.8891], ["O", "2i", 0.445, 0.9613, 0.6257], ["O", "2i", 0.4774, 0.6218, 0.6435]], "relaxed_in": "r²SCAN", "starting_structure": "a guess, made by putting other elements into another crystal's structure, and relaxing or resizing it with learned potentials"}, "values": {"filled_shells": {"Bi 6s": {"electrons_per_atom": 1.8, "centre_eV": -7.79, "lower_mark_eV": -10.0, "upper_mark_eV": -0.7}, "Bi 6p": {"electrons_per_atom": 1.3, "centre_eV": -3.42, "lower_mark_eV": -5.9, "upper_mark_eV": -1.1}, "As 4s": {"electrons_per_atom": 0.5, "centre_eV": -8.4, "lower_mark_eV": -9.8, "upper_mark_eV": -6.9}, "As 4p": {"electrons_per_atom": 1.2, "centre_eV": -4.77, "lower_mark_eV": -5.6, "upper_mark_eV": -2.8}, "O 2p": {"electrons_per_atom": 5.0, "centre_eV": -2.49, "lower_mark_eV": -6.1, "upper_mark_eV": -0.7}}, "shares_within_0.3_eV_of_the_valence_band_top_percent": {"O 2p": 77, "Bi 6s": 15, "Bi 6p": 6, "the rest": 2}, "shares_within_0.3_eV_of_the_conduction_band_bottom_percent": {"Bi 6p": 56, "O 2p": 16, "As 4s": 8, "As 4p": 2, "Bi 6s": 2, "the rest": 17}, "shares_of_the_highest_filled_state_percent": {"O 2p": 77, "Bi 6s": 15, "Bi 6p": 6, "the rest": 2}, "shares_of_the_lowest_empty_state_percent": {"Bi 6p": 59, "O 2p": 14, "As 4s": 8, "As 4p": 1, "Bi 6s": 1, "the rest": 17}}, "ground_state": {"method": "r²SCAN", "program": "our DFT code", "energy_above_hull_meV_per_atom": 0, "magnetic_order": "none"}, "notes_on_the_results": {"notes": ["The remaining notes are on the crystal's structure and ground state.", "The ground state's band edges weren't searched for again with spin–orbit coupling, so its gap with that may be too wide.", "Without spin–orbit coupling, a wide gap in r²SCAN of an oxide of Bi is typically within about 10% of the measured edge of absorption."]}, "run_times": {"this_property": ["Our DFT code, r²SCAN single point with density of states (31 atoms, 48 k-points, 567-point k-mesh for the density of states): 2.2 min on 16 vCPUs (AMD EPYC)."]}}